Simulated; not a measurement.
{"what": "One F atom of 25 eV hits bare Ru(0001), along the normal, as an ion from a plasma would", "aimed_at": "point 1 of an evenly scattered sequence", "series": "Other records change one of the energy, the projectile, the angle, the aim and the surface.", "method": "Born–Oppenheimer dynamics on r²SCAN forces from plane-wave PAW DFT in VASP, at a cutoff of 400 eV, with the PAW files Ru_sv_GW and F_GW_new, the Γ point, Gaussian smearing of 0.2 eV and no dipole correction. Our script moved the atoms by velocity Verlet, with a varying time step. The slab was relaxed in r²SCAN, to forces of 0.02 eV/Å, and starts at rest, with no thermal or zero-point motion. The F arrives as a neutral atom with 25 eV far from the surface, and stands for an ion that has been neutralised on its way in. It starts 1.0 Å beyond a bond's length, without spin, which the metal would soon quench, and at the speed that gives the total energy of the spin-polarised atom far away. The atoms at the slab's back are on weak springs, with friction and a mass of at least 16 daltons, so that they take up the shock as a deep solid would. Atoms over 5.3 Å to the side of the first contact have a weaker friction, which takes up what would have spread sideways, unless the projectile has touched them or they're off their sites. Spin-polarised states are tried as atoms come loose, but only for H and for those with two or more unpaired electrons when free, and not always for fast ones, which can be taken out from 1 Å beyond a bond's length. If a trial's state is lower, and the atom or group that gains the moment is loose, that gets the difference back as motion, having been pulled back by too high a state. Otherwise the difference is lost. Whatever comes clear of the slab is taken out of the cell, and its energy is corrected for the rest of its way by calculating it and the slab apart. The run ends 60 fs after the last atom had 1 eV or was on its way out, or at a limit of time or steps. It goes on for up to 510 fs after the hardest collision while a halogen, or a projectile heavier than He, is driven in and most of the energy is potential, since it may then rebound. If a bond has changed, an atom other than H is over 2 Å from its place, or the slab has gained or lost an atom, it's then relaxed with its back held, which is a sudden quench.", "surface": "The slab was cut from the bulk crystal, with 5 atomic layers. The lowest 2 are held at the bulk's places. For this impact it was repeated sideways, to 2.33 times the area. The cell is Ru₁₄₀, over 176 Å², and 8.4 Å thick. Here only 28 atoms count as its back, and the rest are free.", "known_errors": "This is one trajectory, and no yield or mean. The first collision changes smoothly with the aim and the energy, but what leaves and what damage stays can change wholly with a shift of a few tenths of an Å, as a real surface's vibrations would bring. The surface is undamaged, where one under a plasma is soon disordered. The electrons stay in their ground state, so an ion's neutralisation energy and any heating of the electrons are left out. Along the part of its path that lies no more than 1 Å outside the slab, Lindhard and Scharff's formula puts the projectile's loss to them at 1.1 eV (5% of its energy), which is only a rough guide for so slow an atom. The usual cells' sizes and frictions were tested with the learned potential NEP89 and a ZBL repulsion, on 780 impacts of Ar at 25 to 75 eV on 13 surfaces, against cells of about 800 to 1,500 atoms, which for the amorphous ones were wider but no deeper. The projectile's fate was the same in 97%, and the energy that it kept differed by a mean 0.4% of the impact's. Where either cell lost an atom off its top, both lost as many in about 70%. The counts of broken bonds differed by 28% of their mean. This sort of impact hasn't been checked against measurements.", "depths": "Depths count down from the host's top, which is the highest atom of its own elements in the slab at rest, outside any loose molecule, and are negative above that. Bonds are judged by distance.", "first_atoms_near_the_line_of_flight_in_r²SCAN": [{"atom": "Ru", "depth_Å": 0.0, "off_the_line_by_Å": 0.77, "bonded_to": "9 Ru", "its_shortest_bond_Å": 2.57, "Bader_charge_e": -0.06}, {"atom": "Ru", "depth_Å": 2.05, "off_the_line_by_Å": 1.3, "bonded_to": "12 Ru", "its_shortest_bond_Å": 2.57, "Bader_charge_e": 0.07}, {"atom": "Ru", "depth_Å": 2.05, "off_the_line_by_Å": 1.39, "bonded_to": "12 Ru", "its_shortest_bond_Å": 2.57, "Bader_charge_e": 0.07}, {"atom": "Ru", "depth_Å": 4.2, "off_the_line_by_Å": 0.77, "bonded_to": "12 Ru", "its_shortest_bond_Å": 2.65, "Bader_charge_e": -0.01}], "outcome_in_r²SCAN": "The F is reflected, and keeps 14.74 eV (59.0% of its energy). Nothing else leaves within 129 fs. No bond is left broken or new.", "the_trajectory_in_r²SCAN": {"fs": 129, "steps": 99, "the_projectile's_greatest_depth_Å": -0.79, "its_closest_approaches_Å": {"Ru": 1.27}, "what_came_clear": [{"what": "F", "through": "the top", "clear_after_fs": 54, "kinetic_energy_far_away_eV": 14.74, "degrees_from_the_normal": 71, "turned_by_degrees": 109, "cost_of_the_rest_of_its_way_when_taken_out_eV": 1.95}], "greatest_kinetic_energy_of_one_of_the_slab's_atoms_eV": {"Ru": {"in_the_trajectory": 7.63, "from_a_head-on_collision_of_two_free_atoms": 13.32}}, "where_the_energy_is_at_the_end_eV": {"the_motion_of_all_that_left": 14.74, "the_motion_of_all_that_stayed": 4.7, "potential_energy": 5.14, "taken_up_by_friction": 0.36, "lost_by_the_total's_error": 0.06}, "some_steps": {"columns": ["fs", "the projectile's depth, Å", "its kinetic energy, eV", "its nearest atom, Å", "the slab's kinetic energy, eV", "the potential energy, eV"], "rows": [[0.5, -2.86, 27.14, "Ru 2.96", 0.0, -2.14], [4.3, -2.23, 28.44, "Ru 2.36", 0.0, -3.48], [8.0, -1.6, 28.28, "Ru 1.77", 0.0, -3.39], [12.9, -0.91, 9.46, "Ru 1.27", 1.71, 13.91], [18.4, -0.79, 16.9, "Ru 1.75", 7.72, 0.23], [23.4, -0.89, 14.79, "Ru 1.61", 7.96, 2.14], [28.3, -1.17, 17.46, "Ru 1.88", 7.21, 0.2], [33.0, -1.5, 18.58, "Ru 2.15", 5.58, 0.72], [37.6, -1.85, 18.54, "Ru 2.11", 4.4, 1.96], [46.8, -2.51, 17.64, "Ru 2.52", 4.55, 2.75], [51.6, -2.81, 16.94, "Ru 2.88", 4.81, 3.18], [92.7, null, null, null, 3.2, 6.93]]}}, "the_hardest_collision": {"about": "The step with the greatest force on the projectile, before anything had left. Its potential energy counts from the slab at rest and the projectile far away, and is a single point in each method on r²SCAN's structures. ", "fs": 12.9, "depth_Å": -0.91, "nearest_atom": "Ru", "distance_Å": 1.27, "r²SCAN_force_eV_per_Å": 81.9, "the_projectile's_kinetic_energy_eV": 9.46, "potential_energy_eV": {"r²SCAN": 13.91, "r²SCAN+rVV10": 13.78, "PBEsol": 13.11, "RPBE": 14.62}, "the_methods'_spread": "1.51 eV, which is 6% of the impact's energy"}, "starting_structure": {"about": "36 atoms at and beneath the first contact, relaxed in r²SCAN. All places are in Cartesian Å, with x and y from the aim, and z from the host's top. The line of flight crosses x = y = 0 at z = 2.00.", "cell": [[9.343, -10.788, 0.0], [14.014, 2.697, 0.0], [0.0, 0.0, 22.4]], "atoms": ["Ru -0.77 -0.04 0.00", "Ru 1.57 1.30 0.00", "Ru 1.57 -1.39 0.00", "Ru -0.77 2.65 0.00", "Ru -0.77 -2.74 0.00", "Ru -3.10 1.30 0.00", "Ru -3.10 -1.39 0.00", "Ru 3.90 -0.04 0.00", "Ru 1.57 4.00 0.00", "Ru 1.57 -4.09 0.00", "Ru 3.90 2.65 0.00", "Ru 3.90 -2.74 0.00", "Ru -3.10 4.00 0.00", "Ru -3.10 -4.09 0.00", "Ru -0.77 5.35 0.00", "Ru 0.01 1.30 -2.05", "Ru 0.01 -1.39 -2.05", "Ru -2.33 -0.04 -2.05", "Ru 2.35 -0.04 -2.05", "Ru -2.33 2.65 -2.05", "Ru 2.35 2.65 -2.05", "Ru -2.33 -2.74 -2.05", "Ru 2.35 -2.74 -2.05", "Ru 0.01 4.00 -2.05", "Ru 0.01 -4.09 -2.05", "Ru -4.66 1.30 -2.05", "Ru 4.68 1.30 -2.05", "Ru -4.66 -1.39 -2.05", "Ru 4.68 -1.39 -2.05", "Ru -0.77 -0.04 -4.20", "Ru 1.57 1.30 -4.20", "Ru 1.57 -1.39 -4.20", "Ru -0.77 2.65 -4.20", "Ru -0.77 -2.74 -4.20", "Ru -3.10 1.30 -4.20", "Ru -3.10 -1.39 -4.20"]}, "run_times": ["a relaxation in VASP, with no result: 5,925 s on 32 vCPUs (AMD EPYC).", "r²SCAN relaxation in VASP (140 atoms): 9,055 s on 32 vCPUs (Intel Xeon).", "single points of a free atom or molecule in VASP, in several spin states (r²SCAN) (1 atoms): 80 s on 16 vCPUs (AMD EPYC).", "a leg of a r²SCAN trajectory in VASP, 4 runs (141 atoms): 9,093 to 12,517 s each on 32 vCPUs (AMD EPYC, Intel Xeon).", "single points in VASP (r²SCAN, r²SCAN+rVV10, PBEsol, RPBE), 2 runs (140 to 141 atoms): 2,077 to 3,000 s each on 32 vCPUs (AMD EPYC).", "single points of a free atom or molecule in VASP, in several spin states (r²SCAN, r²SCAN+rVV10, PBEsol, RPBE) (1 atoms): 267 s on 16 vCPUs (AMD EPYC).", "r²SCAN single point in VASP, with Bader's charges by critic2 (140 atoms): 2,023 s on 32 vCPUs (AMD EPYC)."]}